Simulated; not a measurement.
{"formula": "Ta11Ga4", "space_group": "P2/m", "property": "plasma frequency and Fermi velocity", "method": {"name": "r²SCAN", "program": "The DFT code and BoltzTraP2 26.3.1", "known_error": "In our tests on 28 metals, its plasma frequencies missed the measured ones by 13% in the median and were mostly too high, most of all in the magnets Fe and FeSn, at 1.7 and 2.6 times the measured."}, "notes": ["BoltzTraP2 interpolated the bands from 6346 irreducible k-points. The sums over the Fermi surface are at 300 K, without spin–orbit coupling. The plasma frequency is Drude's, unscreened. All electrons are taken to have one mean free path λ, which isn't calculated. Correlations that make electrons heavier are left out."], "structure": {"cell": {"a": 9.908, "b": 5.171, "c": 10.026, "beta": 90.55}, "sites": [["Ta", "2m", 0.1291, 0, 0.463], ["Ta", "2m", 0.2576, 0, 0.9328], ["Ta", "2m", 0.3972, 0, 0.3968], ["Ta", "2m", 0.4639, 0, 0.1296], ["Ta", "2n", 0.0373, 0.5, 0.6268], ["Ta", "2n", 0.1014, 0.5, 0.897], ["Ta", "2n", 0.3695, 0.5, 0.9628], ["Ta", "4o", 0.181, 0.2503, 0.1852], ["Ta", "4o", 0.3184, 0.2465, 0.6781], ["Ga", "1a", 0, 0, 0], ["Ga", "1h", 0.5, 0.5, 0.5], ["Ga", "2m", 0.0674, 0, 0.7333], ["Ga", "2n", 0.2354, 0.5, 0.434], ["Ga", "2n", 0.4329, 0.5, 0.2371]], "relaxed_in": "r²SCAN", "starting_structure": "a guess, made by putting other elements into another crystal's structure, and relaxing or resizing it with learned potentials"}, "values": {"plasma_frequency_eV": 1.83, "rms_fermi_velocity_1e5_m_per_s": 1.94, "resistivity_times_mean_free_path_1e-16_ohm_m2": 30.9, "lowest_plasma_frequency_eV": 1.65, "highest_plasma_frequency_eV": 1.93, "resistivity_times_mean_free_path_along_best_axis_1e-16_ohm_m2": 27.9, "resistivity_times_mean_free_path_along_worst_axis_1e-16_ohm_m2": 35.5}, "ground_state": {"method": "r²SCAN", "program": "dft", "energy_above_hull_meV_per_atom": 39, "magnetic_order": "none"}, "notes_on_the_results": {"notes": ["The plasma frequency is 1.93 eV along b, 1.90 at 18° from [101] and 1.65 at 18° from [10−1], with a root mean square of 1.83. On their own k-mesh, these sums have 0.59 states per eV and atom at the Fermi level.", "The resistivity times λ is 27.9 × 10⁻¹⁶ Ω m² at 13° from [101], 30.2 along b and 35.5 at 13° from [10−1], with a harmonic mean of 30.9."]}, "run_times": {"this_property": ["r²SCAN single point with band energies, 24 runs (30 atoms, 80 k-points): from 50 s (bands at 52 k-points) to 4.9 min (bands at 425 k-points) on 16 vCPUs, summing to 58 min.", "BoltzTraP2, band interpolation and Boltzmann transport, 5 runs (30 atoms, 15 bands): from 2 s (52 irreducible k-points) to 19 s (2,210 irreducible k-points) on 4 vCPUs, summing to 34 s.", "BoltzTraP2, band interpolation and Boltzmann transport (30 atoms, 15 bands, 6,346 irreducible k-points): 97 s on 32 vCPUs (AMD EPYC).", "Together these used 16 vCPU-hours."]}}